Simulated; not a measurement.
{"material": "R-3m KTbS₂(0001) on Pnma SrV₂O₆(100)", "family": "junctions of semiconductors and insulators", "design": {"substrate": "SrV2O6", "film": "KTbS2", "fit": 1}, "method": "One abrupt interface between two stoichiometric slabs in vacuum, at 0 K, with the film strained to the substrate. Indices are on the axes of each space group's standard setting. Each crystal was relaxed beforehand in r²SCAN+rVV10 in VASP. The learned potential PET-MAD ranked its faces and endings, and with D3 chose the arrangement, and but for magnetic metals and some other magnets set the film's thinning and inner displacements and each slab's far face, which DFT holds as they are. r²SCAN+rVV10 in our DFT code (PAW, 480 eV, dipole correction) relaxed up to 6 Å on each side of the interface, and the same atoms of each slab alone, for up to three pairs of endings. The values are those of the pair with the highest work of separation less the cost of its two cuts, which is the potential's less what the bare slabs gain in DFT. Band edges are those of the unstrained bulk crystals in HSE06, plus any spin–orbit shift from r²SCAN in VASP, lined up by the atoms' potentials in each slab's middle, and followed to the interface along any field there.", "check_against_measurements": {"summary": "The valence offsets were compared with published measurements on 103 pairs, whatever face was measured, and the conduction offsets on 40, many of them derived from measured gaps. They were 0.91 and 0.93 eV off (root mean square). Half of the valence offsets were within 0.38 eV, but 19 missed by over 1 eV, and the worst by 3.9 eV. Sorted afterwards, those with a face that is said to be made neutral by a partly filled plane, or with a warning of a field, did no better than predicting no change, and those with a gap of over 6 eV were about 1.2 eV off. The work and the dipole are unchecked. About a fifth of the library was added after this comparison: most of its magnets, ordered alloys and semimetals, every crystal of over 24 atoms, and those with Pr, Nd or a noble gas.", "properties": {"valence offset": {"bar": "missed, with a mean error in a change of 0.92 eV, against a bar of 0.35 and 1.76 for predicting no change", "least_change_taken_as_resolved": "0.95 eV"}, "conduction offset": {"bar": "missed, with a mean error in a change of 0.70 eV, against a bar of 0.35 and 1.42 for predicting no change", "least_change_taken_as_resolved": "0.95 eV"}}}, "known_limit": "Where our DFT code holds a lanthanide's 4f shell in the core, it uses pslibrary's PAW files with an added f projector. That projector was set by agreement with VASP, so a repeat in VASP isn't wholly independent.", "warnings": ["The 4f electrons of Tb are held in the core, as for a trivalent atom, by pslibrary's PAW files with an added f projector that was set by agreement with VASP.", "Only those faces of SrV₂O₆ that have small cells were tried, so it may have one of lower energy.", "Nothing tests how far the two crystals would react in time, or whether this interface could be grown. Other faces, endings or oxygen contents can give very different values."], "caution": "Some of these results are doubtful; see the notes after them.", "substrate": {"formula": "SrV2O6", "space_group": "Pnma", "lattice_lengths_A": [9.663, 3.646, 12.536], "face": "(100)", "cells_in_the_ending": 1, "outer_planes_before_relaxing": "O, VO at 1.8 Å, O at 2.0 Å, SrO at 2.8 Å (the cut goes through a plane of V₂O₃, and leaves it partly filled, with VO)", "on_the_relaxed_bare_face": "each element's outermost atom lies at a depth of 0.0 Å for O, 1.5 Å for V and 2.9 Å for Sr", "hse06_gap_eV": 4.21, "r2scan_rvv10_gap_without_spin_orbit_coupling_eV": 2.97, "spin_orbit_coupling_included": true, "bare_ionisation_energy_eV": 10.02, "bare_electron_affinity_eV": 5.82}, "film": {"formula": "KTbS2", "space_group": "R-3m", "lattice_lengths_A": [4.038, 4.038, 21.829], "face": "(0001)", "cells_in_the_ending": 2, "outer_planes_before_relaxing": "K, S₂ at 2.1 Å", "on_the_relaxed_bare_face": "each element's outermost atom lies at a depth of 0.0 Å for K, 1.7 Å for S and 3.2 Å for Tb", "note": "The lattice lengths are the unstrained crystal's, and the bare levels the strained film's.", "hse06_gap_eV": 3.14, "r2scan_rvv10_gap_without_spin_orbit_coupling_eV": 2.6, "spin_orbit_coupling_included": true, "bare_ionisation_energy_eV": 2.81, "bare_electron_affinity_eV": -0.33}, "fit": "6 cells of KTbS₂(0001) on 2 of SrV₂O₆(100), with [1-100] along [010], in 91.4 Å² and 216 atoms; the film is strained by +4.2% and +3.5% in the plane and −2.5% along its normal", "values": {"valence_offset_eV": 3.32, "conduction_offset_eV": 2.26, "work_of_separation_J_per_m2": 0.32, "shortest_distance_across_A": 2.76, "interface_dipole_eV": -3.89, "alignment": "staggered (type II), with the lower conduction edge in SrV₂O₆ and the higher valence edge in KTbS₂"}, "standard_errors": {"valence_offset_eV": 0.2, "conduction_offset_eV": 0.2, "interface_dipole_eV": 0.2}, "definitions": {"valence_offset_eV": "The film's valence edge less the substrate's.", "conduction_offset_eV": "The film's conduction edge less the substrate's.", "work_of_separation_J_per_m2": "The energy to part the interface into two relaxed slabs, with the film still strained.", "shortest_distance_across_A": "The shortest distance between an atom of the substrate and one of the film.", "interface_dipole_eV": "How far joining raises the film's levels against the substrate's, from where a common vacuum level puts them.", "standard_errors": "Rough allowances for tied endings, a field in a slab, charge in r²SCAN's bands or a semimetal's gap on the k-mesh. They aren't statistical, and leave out the method's own error."}, "search": ["the learned potential PET-MAD, with D3's dispersion, relaxed 32 placings, and has a work of separation of 0.66 J/m² for this one", "SrV₂O₆ ends, before relaxing and in one cell of its face, in O, VO at 1.8 Å, O at 2.0 Å, SrO at 2.8 Å (the cut goes through a plane of V₂O₃, and leaves it partly filled, with VO)", "KTbS₂(0001) is made neutral by a partly filled outer plane, and ends, before relaxing and in 2 cells of its face, in K, S₂ at 2.1 Å", "the potential has no spin, and was given Y in place of Tb"], "other_endings": [], "bonding": "shortest distance across 2.76 Å (K–O, the film's atom first); contacts within 1.17 times their covalent radii and 0.7 Å of both atoms' shortest: K–O 4.4 per nm² at 2.76–2.88 Å", "structure": {"cell_A": [[7.292, 0.0, 0.0], [0.0, 12.536, 0.0], [0.0, 0.0, 57.6]], "symbols": "O V O O O Sr O O V V O O O Sr O O O V V O O O Sr O O O V V O O O Sr O O O V V O O O Sr O O O V V O O O Sr O O O V V O O O Sr O O O V V O O Sr O O O V O O V O O O Sr O O V V O O O Sr O O O V V O O O Sr O O O V V O O O Sr O O O V V O O O Sr O O O V V O O O Sr O O O V V O O O Sr O O O V V O O Sr O O O V O K S S Tb Tb S S K K S S Tb Tb S S K K S S Tb Tb S S K K S S Tb Tb S S K K S S Tb Tb S S K K S S Tb Tb S S K K S S Tb Tb S S K K S S Tb Tb S S K K S S Tb Tb S S K", "substrate_atoms": 144, "positions_from_the_learned_potential_A": [[2.73, 7.79, 6.68], [2.73, 8.05, 8.23], [2.73, 9.72, 8.53], [0.91, 7.6, 8.66], [2.73, 0.28, 9.3], [0.91, 11.0, 9.62], [2.73, 7.03, 10.11], [2.74, 2.77, 10.32], [0.91, 7.4, 10.57], [2.73, 1.18, 10.69], [0.92, 8.89, 11.17], [0.91, 0.88, 11.21], [2.73, 11.16, 11.46], [2.73, 4.69, 11.93], [0.91, 6.29, 11.89], [2.73, 1.16, 12.77], [0.91, 3.21, 12.86], [2.73, 10.92, 13.09], [0.91, 1.59, 13.12], [2.74, 9.3, 13.41], [0.91, 11.39, 13.42], [2.73, 5.99, 14.09], [0.91, 7.79, 14.36], [0.91, 1.33, 14.77], [2.73, 11.71, 14.97], [2.73, 3.58, 15.19], [0.91, 11.42, 15.45], [2.73, 5.15, 15.56], [0.91, 9.85, 15.82], [0.91, 5.44, 16.04], [2.73, 7.6, 16.24], [2.73, 1.52, 16.65], [0.91, 12.26, 16.92], [2.73, 5.15, 17.61], [0.91, 3.06, 17.66], [2.73, 7.85, 17.89], [0.91, 4.69, 17.95], [2.73, 9.47, 18.18], [0.91, 7.38, 18.23], [2.73, 0.28, 18.92], [0.91, 11.02, 19.19], [0.91, 4.94, 19.6], [2.73, 7.09, 19.8], [2.73, 2.69, 20.02], [0.91, 7.38, 20.28], [2.73, 1.11, 20.39], [0.91, 8.96, 20.65], [0.91, 0.83, 20.87], [2.73, 11.21, 21.07], [2.73, 4.75, 21.48], [0.91, 6.55, 21.75], [2.73, 1.1, 22.46], [0.91, 3.2, 22.4], [2.73, 11.07, 22.72], [0.91, 1.6, 22.75], [2.73, 9.45, 23.03], [0.91, 11.49, 23.11], [2.74, 6.4, 24.09], [0.91, 8.0, 23.78], [0.87, 1.43, 24.41], [2.73, 11.75, 24.69], [2.73, 3.75, 24.53], [0.91, 11.42, 25.2], [2.73, 5.18, 25.27], [0.92, 9.82, 25.53], [0.9, 5.44, 25.82], [2.74, 1.55, 26.05], [0.94, 12.31, 26.62], [2.73, 4.81, 27.15], [1.0, 2.75, 27.51], [0.92, 4.43, 27.59], [1.02, 4.93, 29.11], [6.38, 7.79, 6.68], [6.38, 8.05, 8.23], [6.38, 9.72, 8.53], [4.55, 7.6, 8.66], [6.38, 0.28, 9.3], [4.56, 11.0, 9.62], [6.38, 7.03, 10.11], [6.38, 2.77, 10.32], [4.56, 7.4, 10.57], [6.38, 1.18, 10.69], [4.56, 8.89, 11.17], [4.56, 0.88, 11.21], [6.38, 11.16, 11.46], [6.38, 4.69, 11.93], [4.56, 6.29, 11.89], [6.38, 1.16, 12.77], [4.56, 3.21, 12.86], [6.38, 10.92, 13.09], [4.56, 1.59, 13.12], [6.38, 9.3, 13.41], [4.56, 11.39, 13.42], [6.38, 5.99, 14.09], [4.56, 7.79, 14.36], [4.56, 1.33, 14.77], [6.38, 11.71, 14.97], [6.38, 3.58, 15.19], [4.56, 11.42, 15.45], [6.38, 5.15, 15.56], [4.56, 9.85, 15.82], [4.56, 5.44, 16.04], [6.38, 7.6, 16.24], [6.38, 1.52, 16.65], [4.56, 12.26, 16.92], [6.38, 5.15, 17.61], [4.56, 3.06, 17.66], [6.38, 7.85, 17.89], [4.56, 4.69, 17.95], [6.38, 9.47, 18.18], [4.56, 7.38, 18.23], [6.38, 0.28, 18.92], [4.56, 11.02, 19.19], [4.56, 4.94, 19.6], [6.38, 7.09, 19.8], [6.38, 2.69, 20.02], [4.56, 7.38, 20.28], [6.38, 1.11, 20.39], [4.56, 8.96, 20.65], [4.56, 0.83, 20.87], [6.38, 11.21, 21.07], [6.38, 4.75, 21.48], [4.56, 6.55, 21.75], [6.38, 1.09, 22.44], [4.56, 3.2, 22.4], [6.38, 11.08, 22.72], [4.56, 1.6, 22.75], [6.38, 9.46, 23.03], [4.56, 11.49, 23.11], [6.38, 6.36, 24.08], [4.56, 8.01, 23.78], [4.6, 1.43, 24.41], [6.38, 11.74, 24.72], [6.38, 3.72, 24.56], [4.56, 11.41, 25.2], [6.38, 5.16, 25.27], [4.55, 9.82, 25.54], [4.57, 5.44, 25.82], [6.38, 1.54, 26.19], [4.53, 12.31, 26.62], [6.38, 4.7, 27.18], [4.47, 2.74, 27.51], [4.55, 4.42, 27.58], [4.46, 4.94, 29.09], [2.78, 2.78, 50.92], [5.15, 2.78, 49.08], [1.55, 0.69, 49.14], [0.28, 2.78, 47.74], [3.98, 0.69, 47.66], [2.71, 2.78, 46.28], [6.41, 0.69, 46.28], [1.52, 0.69, 44.18], [5.16, 2.78, 44.18], [3.95, 0.69, 42.07], [0.3, 2.78, 42.07], [6.38, 0.69, 40.63], [2.74, 2.78, 40.63], [1.52, 0.69, 39.2], [5.16, 2.78, 39.2], [0.3, 2.78, 37.09], [3.95, 0.69, 37.09], [2.75, 2.76, 35.12], [6.35, 0.67, 35.07], [5.19, 2.77, 33.57], [1.5, 0.68, 33.62], [0.33, 2.78, 32.3], [3.91, 0.7, 32.18], [2.7, 2.92, 30.21], [2.78, 6.96, 50.92], [5.15, 6.96, 49.08], [1.55, 4.87, 49.14], [0.28, 6.95, 47.74], [3.98, 4.87, 47.66], [2.71, 6.96, 46.28], [6.41, 4.87, 46.28], [1.52, 4.87, 44.18], [5.16, 6.96, 44.18], [3.95, 4.87, 42.07], [0.3, 6.96, 42.07], [6.38, 4.87, 40.63], [2.74, 6.96, 40.63], [1.52, 4.87, 39.2], [5.16, 6.96, 39.2], [0.3, 6.96, 37.09], [3.95, 4.87, 37.09], [2.75, 6.98, 35.11], [6.35, 4.87, 35.11], [5.18, 6.96, 33.57], [1.48, 4.86, 33.67], [0.32, 6.96, 32.3], [3.9, 4.86, 32.35], [2.73, 6.78, 30.22], [2.78, 11.14, 50.92], [5.15, 11.14, 49.08], [1.55, 9.05, 49.14], [0.28, 11.13, 47.74], [3.98, 9.05, 47.66], [2.71, 11.14, 46.28], [6.41, 9.05, 46.28], [1.52, 9.05, 44.18], [5.16, 11.14, 44.18], [3.95, 9.05, 42.07], [0.3, 11.14, 42.07], [6.38, 9.05, 40.63], [2.74, 11.14, 40.63], [1.52, 9.05, 39.2], [5.16, 11.14, 39.2], [0.3, 11.14, 37.09], [3.95, 9.05, 37.09], [2.76, 11.14, 35.07], [6.35, 9.07, 35.06], [5.19, 11.14, 33.52], [1.5, 9.05, 33.62], [0.34, 11.14, 32.22], [3.9, 9.04, 32.18], [2.71, 11.18, 30.16]], "relaxed_positions_A": [[2.73, 7.79, 6.68], [2.73, 8.05, 8.23], [2.73, 9.72, 8.53], [0.91, 7.6, 8.66], [2.73, 0.28, 9.3], [0.91, 11.0, 9.62], [2.73, 7.03, 10.11], [2.74, 2.77, 10.32], [0.91, 7.4, 10.57], [2.73, 1.18, 10.69], [0.92, 8.89, 11.17], [0.91, 0.88, 11.21], [2.73, 11.16, 11.46], [2.73, 4.69, 11.93], [0.91, 6.29, 11.89], [2.73, 1.16, 12.77], [0.91, 3.21, 12.86], [2.73, 10.92, 13.09], [0.91, 1.59, 13.12], [2.74, 9.3, 13.41], [0.91, 11.39, 13.42], [2.73, 5.99, 14.09], [0.91, 7.79, 14.36], [0.91, 1.33, 14.77], [2.73, 11.71, 14.97], [2.73, 3.58, 15.19], [0.91, 11.42, 15.45], [2.73, 5.15, 15.56], [0.91, 9.85, 15.82], [0.91, 5.44, 16.04], [2.73, 7.6, 16.24], [2.73, 1.52, 16.65], [0.91, 12.26, 16.92], [2.73, 5.15, 17.61], [0.91, 3.06, 17.66], [2.73, 7.85, 17.89], [0.91, 4.69, 17.95], [2.73, 9.47, 18.18], [0.91, 7.38, 18.23], [2.73, 0.28, 18.92], [0.91, 11.02, 19.19], [0.91, 4.94, 19.6], [2.73, 7.09, 19.8], [2.73, 2.69, 20.02], [0.91, 7.38, 20.28], [2.73, 1.11, 20.39], [0.91, 8.96, 20.65], [0.91, 0.83, 20.87], [2.73, 11.21, 21.07], [2.73, 4.75, 21.48], [0.91, 6.55, 21.75], [2.73, 1.11, 22.45], [0.9, 3.22, 22.41], [2.73, 11.04, 22.72], [0.91, 1.61, 22.76], [2.73, 9.42, 23.02], [0.91, 11.47, 23.11], [2.74, 6.39, 24.07], [0.91, 7.98, 23.8], [0.87, 1.41, 24.42], [2.74, 11.74, 24.68], [2.73, 3.72, 24.58], [0.91, 11.41, 25.19], [2.73, 5.18, 25.27], [0.93, 9.82, 25.54], [0.9, 5.47, 25.82], [2.74, 1.54, 26.07], [0.94, 12.3, 26.61], [2.73, 4.91, 27.17], [1.0, 2.79, 27.45], [0.92, 4.46, 27.6], [1.04, 4.88, 29.14], [6.38, 7.79, 6.68], [6.38, 8.05, 8.23], [6.38, 9.72, 8.53], [4.55, 7.6, 8.66], [6.38, 0.28, 9.3], [4.56, 11.0, 9.62], [6.38, 7.03, 10.11], [6.38, 2.77, 10.32], [4.56, 7.4, 10.57], [6.38, 1.18, 10.69], [4.56, 8.89, 11.17], [4.56, 0.88, 11.21], [6.38, 11.16, 11.46], [6.38, 4.69, 11.93], [4.56, 6.29, 11.89], [6.38, 1.16, 12.77], [4.56, 3.21, 12.86], [6.38, 10.92, 13.09], [4.56, 1.59, 13.12], [6.38, 9.3, 13.41], [4.56, 11.39, 13.42], [6.38, 5.99, 14.09], [4.56, 7.79, 14.36], [4.56, 1.33, 14.77], [6.38, 11.71, 14.97], [6.38, 3.58, 15.19], [4.56, 11.42, 15.45], [6.38, 5.15, 15.56], [4.56, 9.85, 15.82], [4.56, 5.44, 16.04], [6.38, 7.6, 16.24], [6.38, 1.52, 16.65], [4.56, 12.26, 16.92], [6.38, 5.15, 17.61], [4.56, 3.06, 17.66], [6.38, 7.85, 17.89], [4.56, 4.69, 17.95], [6.38, 9.47, 18.18], [4.56, 7.38, 18.23], [6.38, 0.28, 18.92], [4.56, 11.02, 19.19], [4.56, 4.94, 19.6], [6.38, 7.09, 19.8], [6.38, 2.69, 20.02], [4.56, 7.38, 20.28], [6.38, 1.11, 20.39], [4.56, 8.96, 20.65], [4.56, 0.83, 20.87], [6.38, 11.21, 21.07], [6.38, 4.75, 21.48], [4.56, 6.55, 21.75], [6.38, 1.1, 22.43], [4.56, 3.22, 22.41], [6.38, 11.05, 22.72], [4.56, 1.61, 22.76], [6.38, 9.42, 23.02], [4.56, 11.47, 23.11], [6.38, 6.33, 24.04], [4.56, 7.98, 23.8], [4.6, 1.41, 24.42], [6.38, 11.72, 24.72], [6.38, 3.69, 24.61], [4.56, 11.41, 25.19], [6.38, 5.16, 25.28], [4.54, 9.82, 25.54], [4.57, 5.47, 25.81], [6.38, 1.54, 26.23], [4.53, 12.3, 26.61], [6.39, 4.78, 27.21], [4.47, 2.79, 27.44], [4.56, 4.46, 27.59], [4.45, 4.9, 29.12], [2.78, 2.76, 50.98], [5.15, 2.77, 49.14], [1.55, 0.68, 49.2], [0.28, 2.76, 47.8], [3.98, 0.68, 47.72], [2.71, 2.77, 46.34], [6.4, 0.68, 46.34], [1.52, 0.68, 44.24], [5.16, 2.77, 44.24], [3.95, 0.68, 42.13], [0.3, 2.77, 42.13], [6.38, 0.68, 40.7], [2.73, 2.77, 40.7], [1.52, 0.68, 39.26], [5.16, 2.77, 39.26], [0.3, 2.77, 37.15], [3.95, 0.68, 37.15], [2.74, 2.74, 35.09], [6.35, 0.66, 35.04], [5.18, 2.75, 33.59], [1.5, 0.67, 33.63], [0.32, 2.77, 32.28], [3.9, 0.69, 32.17], [2.72, 2.91, 30.25], [2.78, 6.94, 50.98], [5.15, 6.95, 49.14], [1.55, 4.86, 49.2], [0.28, 6.94, 47.8], [3.98, 4.85, 47.72], [2.71, 6.95, 46.34], [6.4, 4.86, 46.34], [1.52, 4.86, 44.24], [5.16, 6.95, 44.24], [3.95, 4.86, 42.13], [0.3, 6.95, 42.13], [6.38, 4.86, 40.7], [2.73, 6.95, 40.7], [1.52, 4.86, 39.26], [5.16, 6.95, 39.26], [0.3, 6.95, 37.15], [3.95, 4.86, 37.15], [2.74, 6.97, 35.08], [6.35, 4.86, 35.08], [5.18, 6.96, 33.59], [1.48, 4.85, 33.68], [0.32, 6.94, 32.29], [3.9, 4.85, 32.34], [2.71, 6.76, 30.26], [2.78, 11.12, 50.98], [5.15, 11.13, 49.14], [1.55, 9.03, 49.2], [0.28, 11.12, 47.8], [3.98, 9.03, 47.72], [2.71, 11.13, 46.34], [6.4, 9.04, 46.34], [1.52, 9.04, 44.24], [5.16, 11.13, 44.24], [3.95, 9.04, 42.13], [0.3, 11.12, 42.13], [6.38, 9.04, 40.7], [2.73, 11.13, 40.7], [1.52, 9.04, 39.26], [5.16, 11.13, 39.26], [0.3, 11.13, 37.15], [3.95, 9.04, 37.15], [2.76, 11.13, 35.05], [6.35, 9.06, 35.04], [5.18, 11.12, 33.54], [1.5, 9.04, 33.63], [0.33, 11.13, 32.22], [3.89, 9.02, 32.16], [2.69, 11.13, 30.22]], "largest_force_eV_per_A": 0.021}, "notes_on_the_results": {"warnings": ["SrV₂O₆'s bare levels, and so the dipole, are those of its partly filled plane, and may be far from a real surface's. So may the line-up, where the crystals hardly bond.", "In the slab of KTbS₂, the elements' potentials have shifted from the bulk's by amounts that differ by 0.38 eV, and their mean places its edges.", "KTbS₂'s bare levels, and so the dipole, are those of its partly filled plane, and may be far from a real surface's. So may the line-up, where the crystals hardly bond.", "In r²SCAN's narrower gaps the two crystals' bands overlap, so charge that passes between them may make the offsets too small."]}, "run_times": ["structure search with the learned potential PET-MAD and D3 (216 atoms): 642 s on 16 vCPUs (AMD EPYC).", "r²SCAN+rVV10 potentials and edges of a bulk crystal in our DFT code, 2 runs (4 to 36 atoms): 4 to 26 s each on 16 vCPUs (AMD EPYC, Intel Xeon).", "HSE06 band edges of a bulk crystal in our DFT code (36 atoms): 17 s on 60 vCPUs (AMD EPYC).", "HSE06 band edges of a bulk crystal in our DFT code (4 atoms): 38 s on 16 vCPUs (Intel Xeon).", "r²SCAN+rVV10 relaxation of a slab in our DFT code, 3 runs (72 to 216 atoms): 71 to 897 s each on 16 vCPUs (AMD EPYC, Intel Xeon).", "r²SCAN+rVV10 single point of a slab in our DFT code, 3 runs (72 to 216 atoms): 42 to 353 s each on 16 vCPUs (AMD EPYC, Intel Xeon)."]}